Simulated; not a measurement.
{"material": "Pm-3m ScAl₃(110) on I-42d ZnSiAs₂(101)", "family": "metals on semiconductors and insulators", "design": {"substrate": "ZnSiAs2", "film": "ScAl3", "fit": 1}, "method": "One abrupt interface between two stoichiometric slabs in vacuum, at 0 K, with the film strained to the substrate. Indices are on the axes of each space group's standard setting. Each crystal was relaxed beforehand in r²SCAN+rVV10 in VASP. The learned potential PET-MAD ranked its faces and endings, and with D3 chose the arrangement, and but for magnetic metals and some other magnets set the film's thinning and inner displacements and each slab's far face, which DFT holds as they are. r²SCAN+rVV10 in our DFT code (PAW, 480 eV, dipole correction) relaxed up to 6 Å on each side of the interface, and the same atoms of each slab alone, for up to three pairs of endings. The values are those of the pair with the highest work of separation less the cost of its two cuts, which is the potential's less what the bare slabs gain in DFT. Band edges are those of the unstrained bulk crystals in HSE06, plus any spin–orbit shift from r²SCAN in VASP, lined up by the atoms' potentials in each slab's middle, and followed to the interface along any field there.", "check_against_measurements": {"summary": "The barriers were compared with published measurements on 249 pairs, whatever face was measured and with a pair's two barriers related by its measured gap, and were 0.45 eV off for electrons and 0.53 for holes (root mean square), with the largest misses on wide gaps. Their differences between two substrates under one metal beat predicting none, though for electrons only narrowly without the gaps of over 5 eV, but those between two metals on one substrate didn't: they were 0.44 eV off against 0.38, though 70% of those measured at 0.2 eV or more had the right sign. The works were compared with those of 62 pairs, mostly from liquid drops on ceramics or glass and then raised by 28% (the median by which the solid metals' calculated surface energies exceed their liquids' measured surface tensions), and were 0.76 J/m² too high on average, most of all on nitrides, SiC and diamond, and their differences were worse than predicting none (1.04 against 0.54 J/m²). The dipole is unchecked. Where two metals' barriers were calculated to differ by 0.65 eV or more, the measured difference was typically a third of that, so a ranking of metals is the calculation's, and may not hold in real contacts. The 25 electron barriers that were calculated at 0.6 eV or less, with 1.5 eV or more for holes, were 0.5 eV too low on average. About a fifth of the library was added after this comparison: most of its magnets, ordered alloys and semimetals, every crystal of over 24 atoms, and those with Pr, Nd or a noble gas. Eleven electron barriers with those metals, seven of them Cr's, were then 0.77 eV off, or 0.43 without Cr on BN, which was 2.2 eV too low. Three more were stopped unfinished.", "properties": {"electron barrier": {"bar": "missed, with an error in a change of substrate of 0.63 eV, against a bar of 0.40 and 1.31 for predicting no change", "least_change_taken_as_resolved": "0.65 eV"}, "hole barrier": {"bar": "missed, with an error in a change of substrate of 0.80 eV, against a bar of 0.40 and 1.71 for predicting no change", "least_change_taken_as_resolved": "0.8 eV"}}, "failed": {"a barrier's change between two metals on one substrate": "an error of 0.44 eV, against a bar of 0.40 and 0.38 for predicting no change", "work of separation": "an error in a change of 1.04 J/m², against a bar of 0.45 and 0.54 for predicting no change"}}, "known_limit": "Against measurements of liquid metals on crystals with a gap, this method's works of separation did worse than predicting no change. They are those of ideal, clean faces, and can be many times the measured ones, above all on diamond, SiC and nitrides. Our DFT code often warns that a k-mesh, which is shifted off Γ, lacks the crystal's symmetry. For 107 bulk crystals with that warning, the HSE06 gaps were within 0.1 eV of VASP's. Its effect on the slabs is untested.", "warnings": ["Nothing tests how far the two crystals would react in time, or whether this interface could be grown. Other faces, endings or oxygen contents can give very different values."], "caution": "Some of these results are doubtful; see the notes after them.", "substrate": {"formula": "ZnSiAs2", "space_group": "I-42d", "lattice_lengths_A": [5.592, 5.592, 10.902], "face": "(101)", "cells_in_the_ending": 2, "outer_planes_before_relaxing": "Zn, As at 0.6 Å, Zn at 1.2 Å, As₂ at 1.9 Å", "on_the_relaxed_bare_face": "each element's outermost atom lies at a depth of 0.0 Å for As, 0.5 Å for Zn and 2.0 Å for Si", "hse06_gap_eV": 1.69, "r2scan_rvv10_gap_without_spin_orbit_coupling_eV": 1.37, "spin_orbit_coupling_included": true, "bare_ionisation_energy_eV": 5.19, "bare_electron_affinity_eV": 3.5}, "film": {"formula": "ScAl3", "space_group": "Pm-3m", "lattice_lengths_A": [4.079, 4.079, 4.079], "face": "(110)", "cells_in_the_ending": 1, "outer_planes_before_relaxing": "ScAl, Al₂ at 1.4 Å, ScAl at 2.9 Å", "on_the_relaxed_bare_face": "each element's outermost atom lies at a depth of 0.0 Å for Sc and 0.0 Å for Al", "note": "The lattice lengths are the unstrained crystal's, and the bare levels the strained film's.", "bare_work_function_eV": 3.56}, "fit": "3 cells of ScAl₃(110) on 2 of ZnSiAs₂(101), with [1-10] along [010], in 68.5 Å² and 128 atoms; the film is strained by +0.1% and −3.1% in the plane and +0.7% along its normal", "values": {"electron_barrier_eV": 0.86, "hole_barrier_eV": 0.84, "work_of_separation_J_per_m2": 1.54, "shortest_distance_across_A": 2.38, "interface_dipole_eV": -0.8}, "standard_errors": {}, "definitions": {"electron_barrier_eV": "The substrate's conduction edge less the Fermi level.", "hole_barrier_eV": "The Fermi level less the substrate's valence edge.", "work_of_separation_J_per_m2": "The energy to part the interface into two relaxed slabs, with the film still strained.", "shortest_distance_across_A": "The shortest distance between an atom of the substrate and one of the film.", "interface_dipole_eV": "How far joining raises the film's levels against the substrate's, from where a common vacuum level puts them."}, "search": ["the learned potential PET-MAD, with D3's dispersion, relaxed 32 placings of 2 pairs of endings, and has a work of separation of 1.80 J/m² for this one", "ZnSiAs₂(101) is made neutral by a partly filled outer plane, and ends, before relaxing and in 2 cells of its face, in Zn, As at 0.6 Å, Zn at 1.2 Å, As₂ at 1.9 Å", "ScAl₃ ends, before relaxing and in one cell of its face, in ScAl, Al₂ at 1.4 Å, ScAl at 2.9 Å"], "other_endings": ["in the same DFT with ScAl₃ ending in Al₂, ScAl at 1.4 Å, Al₂ at 2.9 Å, which ranks 0.58 J/m² behind: electron barrier 1.30 eV, hole barrier 0.40 eV, dipole −0.71 eV and work of separation 0.95 J/m², with a bare work function of 4.08 eV for ScAl₃ and Al–As nearest across (its joined cell's furthest atom, of As, moved 0.80 Å)"], "bonding": "shortest distance across 2.38 Å (Al–Zn, the film's atom first); contacts within 1.17 times their covalent radii and 0.7 Å of both atoms' shortest: Al–Zn 4.4 per nm² at 2.38–2.68 Å, Al–As 2.9 per nm² at 2.59–2.69 Å, Sc–As 7.3 per nm² at 2.69–3.05 Å, Al–Si 1.5 per nm² at 2.69 Å, Sc–Zn 2.9 per nm² at 2.79–2.91 Å, Sc–Si 1.5 per nm² at 3.21 Å", "structure": {"cell_A": [[5.592, 0.0, 0.0], [0.0, 12.252, 0.0], [0.0, 0.0, 50.4]], "symbols": "Zn As Zn As As Si Si As As Si Si As As Zn Zn As As Zn Zn As As Si Si As As Si Si As As Zn Zn As As Zn Zn As As Si Si As As Si Si As As Zn Zn As As Zn Zn As As Si Si As As Si Si As As Zn Zn As As Zn Zn As As Si Si As As Si Si As As Zn As Zn Al Al Sc Al Al Al Sc Al Al Al Sc Al Al Al Sc Al Al Al Sc Al Al Al Sc Al Al Al Sc Al Al Al Sc Al Al Al Sc Al Al Al Sc Al Al Al Sc Al Al Al Sc Al", "substrate_atoms": 80, "positions_from_the_learned_potential_A": [[0.09, 0.06, 7.64], [1.81, 1.49, 7.12], [0.43, 3.08, 8.35], [4.02, 11.01, 8.61], [1.57, 5.23, 8.52], [2.78, 0.74, 9.14], [0.32, 6.82, 9.66], [1.38, 8.84, 9.57], [4.14, 2.59, 9.81], [5.56, 10.58, 10.4], [2.82, 4.46, 10.38], [1.4, 0.14, 10.99], [4.14, 6.33, 11.03], [0.02, 2.03, 11.67], [2.72, 8.25, 11.61], [4.25, 10.02, 12.29], [1.48, 3.9, 12.27], [2.8, 11.87, 12.9], [5.59, 5.75, 12.9], [4.19, 1.5, 13.58], [1.4, 7.63, 13.58], [2.8, 3.32, 14.14], [5.59, 9.45, 14.14], [1.33, 11.3, 14.76], [4.12, 5.17, 14.76], [5.59, 0.9, 15.39], [2.8, 7.02, 15.39], [1.4, 2.71, 15.95], [4.19, 8.84, 15.95], [5.59, 4.6, 16.63], [2.8, 10.72, 16.63], [4.26, 0.32, 17.25], [1.47, 6.45, 17.25], [2.8, 2.17, 17.87], [5.59, 8.3, 17.87], [4.19, 4.05, 18.56], [1.4, 10.18, 18.56], [2.8, 5.87, 19.12], [5.59, 12.0, 19.12], [1.33, 1.6, 19.74], [4.12, 7.72, 19.74], [5.59, 3.45, 20.36], [2.8, 9.57, 20.36], [1.4, 5.27, 20.92], [4.19, 11.39, 20.92], [5.59, 7.15, 21.61], [2.8, 1.02, 21.61], [4.26, 2.87, 22.23], [1.47, 9.0, 22.23], [2.8, 4.72, 22.85], [5.59, 10.85, 22.85], [4.19, 6.61, 23.53], [1.4, 0.48, 23.53], [2.8, 8.42, 24.09], [5.59, 2.3, 24.09], [1.33, 4.15, 24.71], [4.12, 10.27, 24.71], [5.59, 6.0, 25.34], [2.8, 12.13, 25.34], [1.4, 7.82, 25.9], [4.19, 1.69, 25.9], [0.02, 9.71, 26.53], [2.78, 3.54, 26.56], [4.23, 5.39, 27.17], [1.44, 11.56, 27.21], [2.86, 7.29, 27.76], [0.02, 1.19, 27.86], [4.18, 9.21, 28.44], [1.49, 3.01, 28.56], [2.79, 11.04, 29.07], [5.58, 4.75, 28.98], [1.27, 6.66, 29.5], [4.07, 0.65, 29.75], [0.02, 8.56, 30.18], [2.68, 2.42, 30.62], [1.35, 10.41, 30.87], [4.46, 4.06, 30.97], [2.73, 5.87, 31.19], [4.22, 7.87, 31.93], [4.61, 11.83, 31.84], [1.54, 3.81, 43.28], [4.43, 3.81, 43.28], [2.99, 1.77, 41.81], [0.19, 1.77, 42.06], [4.4, 3.81, 40.43], [1.58, 3.81, 40.43], [0.19, 1.77, 38.97], [2.99, 1.77, 38.95], [1.57, 3.78, 37.5], [4.4, 3.78, 37.49], [2.97, 1.74, 36.07], [0.18, 1.74, 35.97], [4.36, 3.8, 34.65], [1.52, 3.79, 34.66], [0.18, 2.05, 32.86], [2.96, 1.83, 33.14], [1.54, 7.9, 43.28], [4.43, 7.9, 43.28], [2.99, 5.85, 41.81], [0.19, 5.85, 42.06], [4.4, 7.89, 40.43], [1.58, 7.89, 40.43], [0.19, 5.85, 38.97], [2.99, 5.85, 38.95], [1.57, 7.93, 37.48], [4.38, 7.93, 37.53], [3.0, 5.84, 36.19], [0.2, 5.84, 36.07], [4.4, 7.84, 34.74], [1.58, 7.86, 34.64], [0.11, 5.8, 33.04], [2.85, 5.79, 33.54], [1.54, 11.98, 43.28], [4.43, 11.98, 43.28], [2.99, 9.94, 41.81], [0.19, 9.94, 42.06], [4.4, 11.98, 40.43], [1.58, 11.98, 40.43], [0.19, 9.94, 38.97], [2.99, 9.94, 38.95], [1.58, 11.98, 37.47], [4.38, 11.98, 37.49], [2.98, 9.99, 35.94], [0.18, 9.97, 36.05], [4.4, 12.05, 34.43], [1.56, 12.07, 34.42], [0.18, 9.8, 33.22], [3.0, 9.9, 32.93]], "relaxed_positions_A": [[0.09, 0.06, 7.64], [1.81, 1.49, 7.12], [0.43, 3.08, 8.35], [4.02, 11.01, 8.61], [1.57, 5.23, 8.52], [2.78, 0.74, 9.14], [0.32, 6.82, 9.66], [1.38, 8.84, 9.57], [4.14, 2.59, 9.81], [5.56, 10.58, 10.4], [2.82, 4.46, 10.38], [1.4, 0.14, 10.99], [4.14, 6.33, 11.03], [0.02, 2.03, 11.67], [2.72, 8.25, 11.61], [4.25, 10.02, 12.29], [1.48, 3.9, 12.27], [2.8, 11.87, 12.9], [5.59, 5.75, 12.9], [4.19, 1.5, 13.58], [1.4, 7.63, 13.58], [2.8, 3.32, 14.14], [5.59, 9.45, 14.14], [1.33, 11.3, 14.76], [4.12, 5.17, 14.76], [5.59, 0.9, 15.39], [2.8, 7.02, 15.39], [1.4, 2.71, 15.95], [4.19, 8.84, 15.95], [5.59, 4.6, 16.63], [2.8, 10.72, 16.63], [4.26, 0.32, 17.25], [1.47, 6.45, 17.25], [2.8, 2.17, 17.87], [5.59, 8.3, 17.87], [4.19, 4.05, 18.56], [1.4, 10.18, 18.56], [2.8, 5.87, 19.12], [5.59, 12.0, 19.12], [1.33, 1.6, 19.74], [4.12, 7.72, 19.74], [5.59, 3.45, 20.36], [2.8, 9.57, 20.36], [1.4, 5.27, 20.92], [4.19, 11.39, 20.92], [5.59, 7.15, 21.61], [2.8, 1.02, 21.61], [4.26, 2.87, 22.23], [1.47, 9.0, 22.23], [2.8, 4.72, 22.85], [5.59, 10.85, 22.85], [4.19, 6.61, 23.53], [1.4, 0.48, 23.53], [2.8, 8.42, 24.09], [5.59, 2.3, 24.09], [1.33, 4.15, 24.71], [4.12, 10.27, 24.71], [5.59, 6.0, 25.34], [2.8, 12.13, 25.34], [1.4, 7.82, 25.9], [4.19, 1.69, 25.9], [0.02, 9.72, 26.55], [2.8, 3.56, 26.55], [4.25, 5.4, 27.17], [1.46, 11.56, 27.21], [2.85, 7.29, 27.78], [0.03, 1.19, 27.86], [4.2, 9.2, 28.47], [1.52, 3.01, 28.52], [2.83, 11.03, 29.08], [5.61, 4.74, 28.97], [1.29, 6.65, 29.54], [4.09, 0.66, 29.75], [0.06, 8.57, 30.22], [2.67, 2.44, 30.58], [1.35, 10.46, 30.86], [4.49, 4.03, 30.93], [2.81, 5.86, 31.19], [4.16, 7.89, 31.93], [4.38, 11.93, 31.95], [1.5, 3.83, 43.33], [4.39, 3.83, 43.33], [2.94, 1.79, 41.86], [0.15, 1.79, 42.11], [4.36, 3.83, 40.48], [1.53, 3.83, 40.48], [0.15, 1.79, 39.02], [2.95, 1.79, 39.01], [1.52, 3.81, 37.55], [4.36, 3.8, 37.54], [2.92, 1.75, 36.12], [0.13, 1.75, 36.03], [4.3, 3.82, 34.68], [1.46, 3.81, 34.73], [0.18, 2.06, 32.89], [2.96, 1.82, 33.18], [1.5, 7.92, 43.33], [4.39, 7.92, 43.33], [2.94, 5.87, 41.86], [0.15, 5.87, 42.11], [4.36, 7.92, 40.48], [1.53, 7.92, 40.48], [0.15, 5.87, 39.02], [2.95, 5.87, 39.01], [1.53, 7.94, 37.52], [4.35, 7.95, 37.56], [2.96, 5.86, 36.23], [0.16, 5.87, 36.1], [4.35, 7.87, 34.75], [1.55, 7.88, 34.65], [0.01, 5.81, 33.06], [2.77, 5.75, 33.57], [1.5, 12.0, 43.33], [4.39, 12.0, 43.33], [2.94, 9.96, 41.86], [0.15, 9.96, 42.11], [4.36, 12.0, 40.48], [1.53, 12.0, 40.48], [0.15, 9.96, 39.02], [2.95, 9.96, 39.01], [1.53, 11.99, 37.51], [4.35, 11.99, 37.53], [2.95, 10.0, 36.0], [0.15, 9.99, 36.06], [4.38, 12.06, 34.54], [1.56, 12.06, 34.45], [0.14, 9.83, 33.18], [2.94, 9.92, 32.97]], "largest_force_eV_per_A": 0.025}, "notes_on_the_results": {"warnings": ["ZnSiAs₂'s bare levels, and so the dipole, are those of its partly filled plane, and may be far from a real surface's. So may the line-up, where the crystals hardly bond.", "The joined cell has rearranged, moving an atom of Zn in ZnSiAs₂ by 2.8 Å, and another search could end elsewhere."]}, "run_times": ["structure search with the learned potential PET-MAD and D3 (128 atoms): 388 s on 16 vCPUs (AMD EPYC).", "r²SCAN+rVV10 potentials and edges of a bulk crystal in our DFT code (8 atoms): 8 s on 16 vCPUs (AMD EPYC).", "HSE06 band edges of a bulk crystal in our DFT code (8 atoms): 18 s on 16 vCPUs (Intel Xeon).", "r²SCAN+rVV10 relaxation of a slab in our DFT code, 5 runs (48 to 128 atoms): 34 to 1,109 s each on 16 vCPUs (Intel Xeon).", "r²SCAN+rVV10 single point of a slab in our DFT code, 5 runs (48 to 128 atoms): 26 to 292 s each on 16 vCPUs (AMD EPYC, Intel Xeon)."]}